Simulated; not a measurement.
{"material": "amorphous Si₇₇Ta₂₃ oxide", "family": "silicate, aluminate and oxynitride glasses", "design": {"Al": 0, "Mg": 0, "Sr": 0, "La": 0, "Y": 0, "Sc": 0, "Ta": 23, "Ti": 0, "nitrogen": 0}, "nominal_atomic_percent": {"Si": 24.72, "Ta": 7.38, "O": 67.9}, "method": "One small cell of this glass, which a learned potential quenched from the melt. r²SCAN in the DFT code relaxed the atoms without spin, in a cell whose volume the potential had set, and HSE06 was run on the result. A gap lies between a cell's highest filled and lowest empty levels at Γ, so tail and defect states count. The formation energy is from the elements' crystals and O₂ and N₂ molecules, with no correction. The quench is many orders of magnitude faster than any real melt's, and the glass has no hydrogen or pores, so a deposited film may be denser or lighter. This composition may crystallise or unmix when it is really melted.", "check_against_measurements": "None of these values has been checked against measurements.", "atoms_in_the_cell": {"O": 55, "Si": 20, "Ta": 6}, "shows_crystalline_order": false, "formation_energy_ev_per_atom": -2.914, "r2scan_gap_ev": 4.775, "hse06_gap_ev": 5.92, "relaxation": {"converged": true, "steps": 8, "energy_change_ev": -0.233, "largest_force_left_ev_per_angstrom": 0.022}, "structure_from_the_learned_potential": {"cubic_cell_side_angstrom": 10.803, "positions_angstrom": {"O": [[3.722, 0.127, 9.827], [4.416, 1.225, 5.729], [2.247, 5.894, 9.531], [3.532, 9.755, 6.769], [0.035, 1.152, 6.66], [5.359, 6.723, 0.153], [0.048, 1.871, 4.18], [8.576, 5.309, 6.999], [1.308, 3.235, 7.842], [4.282, 7.46, 5.071], [6.005, 1.052, 0.136], [2.407, 0.953, 7.636], [0.222, 2.785, 0.704], [9.061, 7.395, 1.113], [2.758, 5.802, 6.381], [8.49, 10.384, 7.392], [9.009, 0.921, 0.274], [10.202, 9.791, 1.388], [10.122, 6.811, 5.553], [8.515, 0.705, 2.854], [7.52, 7.544, 7.974], [6.076, 10.019, 9.097], [1.187, 9.359, 8.626], [2.862, 5.596, 3.782], [0.57, 7.7, 10.777], [8.861, 8.141, 3.7], [8.824, 3.046, 9.94], [1.071, 5.331, 0.926], [7.3, 2.712, 1.72], [0.154, 1.425, 9.285], [8.561, 3.09, 4.025], [6.355, 4.396, 0.081], [10.685, 4.164, 2.916], [2.341, 3.499, 2.237], [4.183, 3.321, 4.108], [2.036, 0.459, 5.058], [10.443, 4.168, 5.522], [3.871, 4.001, 8.122], [0.356, 5.6, 7.624], [0.444, 7.793, 2.608], [6.905, 6.122, 2.101], [4.595, 4.829, 1.951], [6.102, 9.157, 6.049], [6.161, 2.799, 8.833], [6.711, 6.642, 5.634], [7.581, 9.595, 1.388], [6.164, 8.309, 3.552], [2.963, 7.348, 0.815], [1.729, 7.749, 4.912], [4.937, 9.292, 0.586], [10.618, 9.997, 4.824], [5.735, 3.342, 6.258], [6.122, 5.316, 7.883], [3.84, 8.174, 9.284], [6.344, 1.827, 4.077]], "Si": [[10.468, 8.175, 1.219], [3.512, 4.313, 3.028], [10.085, 5.453, 6.449], [7.232, 6.174, 7.116], [8.817, 10.654, 1.497], [10.136, 3.334, 4.185], [4.28, 7.894, 0.036], [0.421, 0.664, 5.165], [0.877, 3.929, 1.671], [7.653, 2.075, 3.15], [0.918, 1.685, 7.89], [5.199, 2.457, 5.024], [5.456, 3.834, 7.793], [1.71, 6.562, 0.113], [5.798, 5.489, 1.112], [5.814, 7.886, 5.06], [5.219, 10.569, 10.384], [3.137, 0.426, 6.209], [10.028, 2.06, 10.446], [2.908, 6.659, 5.005]], "Ta": [[7.038, 2.684, 10.574], [7.101, 9.37, 7.65], [10.734, 8.155, 4.393], [7.626, 7.893, 2.355], [2.892, 9.686, 8.581], [2.163, 4.927, 7.926]]}}, "structure_relaxed_by_dft": {"cubic_cell_side_angstrom": 10.803, "positions_angstrom": {"O": [[3.64, 0.187, 9.913], [4.393, 1.24, 5.711], [2.236, 5.884, 9.527], [3.535, 9.764, 6.77], [0.031, 1.165, 6.656], [5.503, 6.864, 0.289], [0.026, 1.849, 4.162], [8.573, 5.294, 7.006], [1.306, 3.245, 7.833], [4.278, 7.515, 5.057], [5.972, 1.09, 0.145], [2.411, 0.957, 7.63], [0.221, 2.791, 0.693], [9.128, 7.349, 1.098], [2.83, 5.85, 6.418], [8.439, 10.312, 7.507], [9.077, 0.861, 0.28], [10.232, 9.748, 1.472], [10.035, 6.803, 5.498], [8.484, 0.677, 2.828], [7.511, 7.54, 7.962], [5.939, 10.052, 9.089], [1.226, 9.504, 8.722], [2.85, 5.616, 3.815], [0.673, 7.745, 0.013], [8.863, 8.149, 3.615], [8.79, 3.011, 9.972], [1.057, 5.333, 0.921], [7.334, 2.718, 1.685], [0.151, 1.449, 9.276], [8.531, 3.063, 4.012], [6.252, 4.41, 0.047], [10.669, 4.143, 2.905], [2.346, 3.528, 2.24], [4.181, 3.351, 4.102], [2.014, 0.447, 5.054], [10.414, 4.156, 5.498], [3.88, 3.988, 8.052], [0.396, 5.623, 7.519], [0.462, 7.72, 2.635], [7.029, 6.01, 2.108], [4.596, 4.907, 1.983], [6.19, 9.163, 5.98], [6.173, 2.8, 8.801], [6.693, 6.623, 5.631], [7.628, 9.544, 1.325], [6.194, 8.213, 3.499], [3.038, 7.233, 0.868], [1.684, 7.733, 4.947], [4.89, 9.356, 0.64], [10.585, 9.998, 4.816], [5.765, 3.333, 6.217], [6.121, 5.303, 7.877], [3.8, 8.193, 9.38], [6.308, 1.812, 4.018]], "Si": [[10.511, 8.148, 1.24], [3.505, 4.352, 3.037], [10.06, 5.456, 6.406], [7.228, 6.177, 7.107], [8.847, 10.61, 1.497], [10.109, 3.308, 4.165], [4.3, 7.927, 0.106], [0.406, 0.651, 5.166], [0.874, 3.923, 1.67], [7.637, 2.052, 3.119], [0.928, 1.686, 7.888], [5.189, 2.455, 4.991], [5.467, 3.823, 7.748], [1.752, 6.549, 0.133], [5.835, 5.514, 1.151], [5.839, 7.883, 5.029], [5.149, 10.62, 10.41], [3.13, 0.413, 6.2], [10.021, 2.044, 10.455], [2.916, 6.688, 5.03]], "Ta": [[6.983, 2.711, 10.567], [7.019, 9.349, 7.679], [10.707, 8.152, 4.382], [7.644, 7.847, 2.272], [2.933, 9.74, 8.618], [2.173, 4.927, 7.916]]}}, "run_times": ["a learned potential's quench at 7 K/ps in LAMMPS, 4 melts to a run, 4 runs (402 atoms): 2,620 to 3,825 s each on 4 vCPUs (AMD EPYC, Intel Xeon).", "a learned potential's quench of 6 small cells in LAMMPS (81 atoms): 211 s on 4 vCPUs (AMD EPYC).", "r²SCAN relaxation, 6 runs (81 atoms): 30 to 141 s each on 16 vCPUs (AMD EPYC).", "r²SCAN single point, 6 runs (81 atoms): 6 to 11 s each on 16 vCPUs (AMD EPYC, Intel Xeon).", "HSE06 single point, 6 runs (81 atoms): 13 to 33 s each on 16 vCPUs (AMD EPYC, Intel Xeon)."]}